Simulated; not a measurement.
{"formula": "Mg3Ta2O8", "space_group": "Cmce", "property": "effective masses", "method": {"name": "r²SCAN without spin–orbit coupling or phonons, as the bare bands' conductivity masses, averaged over each edge's carriers at 300 K", "program": "The DFT code and BoltzTraP2 26.3.1", "known_error": "We have no test on bands as narrow as its holes', whose masses depend strongly on the functional, and whose real carriers often hop as small polarons, while in our tests the electrons' masses of 12 semiconductors were 8% off HSE06's."}, "notes": ["A carrier's mass is the harmonic mean over directions.", "The distance to the next band is the least at one k-point, among the states within 0.1 eV of the edge.", "The remaining notes are on the crystal's structure and ground state.", "In a wide-gap oxide of Ti, V, Nb, Ta, Mo or W, the gap in r²SCAN is typically 0 to 15% below the measured edge of absorption, by our tests."], "caution": "The crystal's structure or ground state is in some doubt; see the notes after the results.", "values": {"electron_mass_mₑ": 0.51, "electron_masses_by_direction_mₑ": {"along a": 0.43, "along c": 0.5, "along b": 0.66}, "electron_density_of_states_mass_mₑ": 0.51, "effective_density_of_conduction_states_at_300_K_per_cm3": 9.1e+18, "conduction_bottom_at": "Γ", "distance_to_the_next_conduction_band_eV": 0.37, "hole_mass_mₑ": 6.2, "hole_masses_by_direction_mₑ": {"along b": 4.8, "along a": 6.5, "along c": 8.0}, "hole_density_of_states_mass_mₑ": 9.0, "effective_density_of_valence_states_at_300_K_per_cm3": 6.7e+20, "valence_top_at": "Γ", "distance_to_the_next_valence_band_eV": 0.0}, "structure": {"cell": {"a": 6.126, "b": 11.873, "c": 8.571}, "sites": [["Mg", "4a", 0, 0, 0], ["Mg", "8e", 0.25, 0.1309, 0.25], ["Ta", "8f", 0, 0.1246, 0.6175], ["O", "8f", 0, 0.0003, 0.2428], ["O", "8f", 0, 0.2431, 0.232], ["O", "16g", 0.2421, 0.116, 0.4913]], "relaxed_in": "r²SCAN", "starting_structure": "a guess, made by putting other elements into another crystal's structure, and relaxing or resizing it with learned potentials"}, "ground_state": {"method": "r²SCAN", "program": "dft", "energy_above_hull_meV_per_atom": 77, "magnetic_order": "none"}, "notes_on_the_results": {"notes": ["The remaining notes are on the crystal's structure and ground state.", "Another structure of this formula, one built by analogy with a form of Zn₃Ta₂O₈, in space group C2/c, lies 20 meV per atom below the crystal."]}, "run_times": {"this_property": ["r²SCAN single point with band energies, 5 runs (26 atoms, 45 k-points): from 9 s (bands at 45 k-points) to 27 s (bands at 230 k-points) on 16 vCPUs (AMD EPYC), summing to 1.8 min.", "r²SCAN single point with band energies (26 atoms, 45 k-points, bands at 8 k-points): 16 s on 4 vCPUs (AMD EPYC).", "BoltzTraP2, band interpolation and Boltzmann transport (26 atoms, 8 bands, 467 irreducible k-points): 16 s on 4 vCPUs (Intel Xeon).", "Together these used 31 vCPU-minutes."]}}